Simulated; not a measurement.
{"material": "amorphous Si₁₈Ge₁₂Te₃₉.₉Se₃₀.₁", "family": "chalcogenide glasses", "design": {"Ge": 12, "As": 0, "Sb": 0, "Si": 18, "Ga": 0, "chalcogens": {"Te": 57, "Se": 43}}, "nominal_atomic_percent": {"Si": 18, "Ge": 12, "Te": 39.9, "Se": 30.1}, "method": "One small cell of this glass, which a learned potential quenched from the melt. r²SCAN-D3 in the DFT code relaxed the atoms without spin, in a cell whose volume the potential had set, and HSE06 was run on the result. A gap lies between a cell's highest filled and lowest empty levels at Γ. The gap without tail states leaves about four orbitals per hundred atoms out of each band. The formation energy is from the elements' crystals, with no correction. The quench is many orders of magnitude faster than any real melt's, and the glass has no hydrogen or pores, so a deposited film may be denser or lighter. This composition may crystallise or unmix when it is really melted. In tests r²SCAN-D3 lowered the potential's resting cells by 20 to 75 meV/atom, so the potential's structures are approximate.", "check_against_measurements": "None of these values has been checked against measurements.", "atoms_in_the_cell": {"Ge": 10, "Se": 24, "Si": 14, "Te": 32}, "shows_crystalline_order": false, "formation_energy_ev_per_atom": -0.121, "r2scan_gap_ev": 0.707, "r2scan_gap_without_tail_states_ev": 1.412, "hse06_gap_ev": 1.039, "hse06_gap_without_tail_states_ev": 1.884, "relaxation": {"converged": true, "steps": 13, "energy_change_ev": -2.336, "largest_force_left_ev_per_angstrom": 0.048}, "structure_from_the_learned_potential": {"cubic_cell_side_angstrom": 14.062, "positions_angstrom": {"Ge": [[11.593, 7.313, 12.212], [1.78, 6.161, 4.992], [0.06, 12.072, 8.289], [13.441, 0.656, 5.837], [1.459, 10.997, 4.881], [8.433, 10.614, 3.122], [6.713, 12.928, 9.679], [7.618, 11.78, 5.142], [12.628, 11.043, 13.677], [1.553, 0.239, 13.015]], "Se": [[3.874, 7.436, 7.525], [6.679, 9.261, 13.435], [5.039, 7.435, 11.055], [3.4, 13.741, 0.36], [3.847, 11.086, 11.626], [2.332, 1.743, 11.346], [8.09, 12.032, 1.205], [9.156, 6.733, 5.771], [2.351, 10.886, 7.337], [11.0, 0.676, 2.329], [13.919, 1.513, 0.075], [8.763, 3.198, 4.328], [2.705, 13.126, 4.571], [2.8, 4.948, 10.257], [1.377, 8.429, 9.827], [11.038, 12.876, 13.138], [3.884, 6.791, 4.03], [7.608, 8.391, 2.752], [3.982, 3.333, 2.548], [7.296, 5.242, 1.61], [0.448, 7.875, 6.076], [10.727, 6.089, 2.679], [4.816, 4.114, 13.133], [7.029, 1.774, 1.163]], "Si": [[12.342, 13.179, 11.338], [1.942, 8.649, 7.623], [3.182, 5.47, 2.304], [4.634, 12.052, 4.175], [8.468, 3.32, 2.042], [9.554, 7.735, 3.751], [6.092, 11.161, 0.519], [13.229, 0.337, 1.917], [5.739, 3.643, 1.084], [4.868, 12.525, 13.117], [10.15, 5.02, 4.623], [5.625, 9.635, 11.433], [0.515, 1.973, 9.978], [3.232, 7.119, 9.686]], "Te": [[1.15, 0.638, 7.875], [5.537, 10.492, 5.957], [0.941, 8.779, 13.827], [0.621, 12.207, 11.734], [10.854, 9.889, 3.734], [10.132, 5.122, 12.224], [12.272, 4.368, 5.849], [0.288, 8.464, 2.4], [10.728, 9.092, 13.865], [4.537, 13.566, 8.403], [10.687, 2.823, 0.915], [5.11, 2.174, 8.602], [0.413, 1.684, 3.668], [6.563, 14.053, 12.041], [6.374, 13.879, 4.314], [4.32, 10.457, 2.208], [9.996, 5.484, 9.498], [7.25, 10.362, 9.662], [12.182, 1.542, 10.683], [0.626, 5.541, 2.657], [8.578, 0.178, 8.389], [4.505, 3.081, 6.098], [13.959, 6.438, 12.823], [11.321, 7.89, 9.672], [13.077, 12.086, 5.718], [1.892, 3.914, 6.349], [9.493, 12.158, 6.885], [11.339, 1.933, 6.678], [3.734, 6.29, 0.003], [0.348, 4.5, 9.588], [11.622, 11.559, 9.587], [13.749, 11.936, 1.915]]}}, "structure_relaxed_by_dft": {"cubic_cell_side_angstrom": 14.062, "positions_angstrom": {"Ge": [[11.688, 7.263, 12.377], [2.253, 6.394, 5.465], [14.037, 12.362, 8.271], [13.605, 0.824, 5.645], [1.534, 11.224, 4.814], [8.289, 10.646, 3.141], [6.743, 12.865, 9.59], [7.532, 11.777, 5.207], [12.502, 10.714, 13.524], [1.516, 0.198, 12.836]], "Se": [[3.763, 7.704, 7.527], [6.491, 9.255, 13.52], [5.012, 7.457, 11.052], [3.447, 13.876, 0.135], [3.914, 11.18, 11.586], [2.196, 1.802, 11.215], [8.139, 12.072, 1.203], [9.024, 6.712, 5.686], [2.052, 11.046, 7.497], [10.949, 0.422, 2.094], [13.914, 1.458, 13.988], [8.624, 3.166, 4.177], [2.743, 13.366, 4.595], [2.841, 4.932, 10.108], [1.368, 8.461, 10.002], [10.966, 12.627, 12.893], [3.858, 7.361, 3.884], [7.471, 8.436, 2.782], [4.119, 3.72, 2.878], [7.408, 5.209, 1.243], [0.392, 7.819, 6.279], [10.648, 6.067, 2.659], [4.463, 3.962, 13.285], [6.761, 1.785, 1.311]], "Si": [[12.361, 12.792, 11.178], [1.763, 8.816, 7.788], [3.127, 5.737, 2.451], [4.691, 12.288, 4.298], [8.436, 3.264, 1.877], [9.452, 7.761, 3.69], [6.116, 11.283, 0.481], [13.197, 0.262, 1.789], [5.626, 3.748, 1.111], [4.994, 12.669, 12.979], [9.984, 4.973, 4.562], [5.614, 9.656, 11.45], [0.4, 2.1, 9.817], [3.185, 7.09, 9.715]], "Te": [[1.394, 1.116, 7.588], [5.394, 10.629, 6.106], [1.135, 8.647, 0.174], [0.701, 12.132, 11.631], [10.724, 9.922, 3.806], [10.172, 5.117, 12.468], [11.833, 4.281, 6.187], [0.12, 8.362, 2.701], [10.465, 8.89, 13.896], [4.524, 13.609, 8.43], [10.595, 2.632, 0.674], [5.077, 2.212, 8.891], [0.418, 1.784, 3.388], [6.757, 0.047, 11.883], [6.514, 14.011, 4.474], [4.489, 10.678, 2.298], [11.022, 4.654, 9.821], [7.275, 10.315, 9.685], [12.16, 1.114, 10.181], [0.619, 5.627, 3.119], [8.754, 13.97, 8.363], [4.799, 3.244, 6.372], [0.076, 6.46, 12.929], [11.432, 7.504, 9.723], [13.161, 12.308, 5.551], [2.097, 3.842, 6.365], [9.552, 11.836, 6.835], [11.231, 1.622, 6.225], [3.514, 6.287, 0.013], [0.047, 4.639, 9.808], [12.024, 10.911, 9.474], [13.923, 11.925, 1.723]]}}, "run_times": ["a learned potential's quench at 0.5 K/ps in LAMMPS, 4 melts to a run, 4 runs (399 to 401 atoms): 3,980 to 7,188 s each on 4 vCPUs (AMD EPYC, Intel Xeon).", "a learned potential's quench of 6 small cells in LAMMPS (80 atoms): 195 s on 4 vCPUs (AMD EPYC).", "r²SCAN-D3 relaxation, 6 runs (78 to 81 atoms): 187 to 409 s each on 16 vCPUs (AMD EPYC, Intel Xeon).", "r²SCAN-D3 single point, 6 runs (78 to 81 atoms): 9 to 17 s each on 16 vCPUs (AMD EPYC).", "HSE06 single point, 6 runs (78 to 81 atoms): 42 to 107 s each on 16 vCPUs (AMD EPYC, Intel Xeon)."]}